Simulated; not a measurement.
{"series": "The ideal strength of zinc-blende GaAs in tension along [1 1 1], with a guest on 1 of 8 As sites", "what_changes": "the guest", "about": "These values are gathered from the members' own records, and the series may have further members that aren't given here. A pair of members is compared in the methods that have both. The methods disagree on it if two put it in opposite orders, each by more than any stated margin, and it's otherwise too close to tell if one is within that margin. Signs are counted likewise. A percentage is null where the mean size is within the margin. Agreement between methods doesn't show that they're right.", "quantities": [{"quantity": "the peak stress, in GPa", "methods_and_checks": ["The ideal strength is the first peak of the true stress against the engineering strain, along a path that keeps the cell's periodicity and the symmetry that the load leaves. It is an upper bound for a crystal with no defects, and real ones usually fail far below it. But where a guest's first peak comes at under 65% of the strain of the pure host's, its path is followed on, and a clearly higher peak is given in its place, unless the cell keeps a strain of over 5% along the load, or a change in energy of over 0.2 eV, once it's unloaded from there. Each functional followed its own path in VASP 6.6.1 (a patched build), but any value of HSE06's is an estimate from a single point. Earlier instabilities were tested only in the pure host. Values of this sort haven't been checked against measurements."], "members": [{"member": "C", "note": "HSE06's estimate is rough, since on its coarser k-mesh the same estimate of r²SCAN's own stress is 14% off.", "r2SCAN": 12.0, "PBEsol": 11.7, "RPBE": 8.68, "HSE06": 11.8}, {"member": "N", "note": "In r²SCAN the peak is a later one. The stress has a first peak of 7.51 GPa at a strain of 6.2%, where the guest probably rearranges, and then climbs higher. In PBEsol the peak is a later one. The stress has a first peak of 8.42 GPa at a strain of 7.8%, where the guest probably rearranges, and then climbs higher. In RPBE the peak is a later one. The stress has a first peak of 4.81 GPa at a strain of 5.0%, where the guest probably rearranges, and then climbs higher. HSE06's estimate is rough, since on its coarser k-mesh the same estimate of r²SCAN's own stress is 10% off. In r²SCAN the structure changes abruptly, or the stress dips, just past 6.2% strain and 7.51 GPa, so its highest stress may be another form's. In PBEsol the structure changes abruptly, or the stress dips, just past 7.8% strain and 8.42 GPa, so its highest stress may be another form's. In RPBE the structure changes abruptly, or the stress dips, just past 5.0% strain and 4.81 GPa, so its highest stress may be another form's.", "r2SCAN": 10.7, "PBEsol": 10.4, "RPBE": 7.33, "HSE06": 10.5}, {"member": "O", "note": "HSE06's estimate is rough, since on its coarser k-mesh the same estimate of r²SCAN's own stress is 8% off. The guest's cell distorts with no load, and only one of that distortion's orientations to the load was followed.", "r2SCAN": 10.2, "PBEsol": 9.93, "RPBE": 6.99, "HSE06": 9.96}, {"member": "Si", "note": "HSE06's estimate is rough, since on its coarser k-mesh the same estimate of r²SCAN's own stress is 10% off.", "r2SCAN": 13.6, "PBEsol": 13.3, "RPBE": 10.0, "HSE06": 13.7}, {"member": "P", "note": "HSE06's estimate is rough, since on its coarser k-mesh the same estimate of r²SCAN's own stress is 8% off.", "r2SCAN": 13.4, "PBEsol": 13.1, "RPBE": 9.82, "HSE06": 13.3}, {"member": "S", "note": "HSE06's estimate is rough, since on its coarser k-mesh the same estimate of r²SCAN's own stress is 22% off.", "r2SCAN": 9.44, "PBEsol": 9.5, "RPBE": 6.51, "HSE06": 8.86}, {"member": "Se", "note": "HSE06's estimate is rough, since on its coarser k-mesh the same estimate of r²SCAN's own stress is 10% off.", "r2SCAN": 10.1, "PBEsol": 10.0, "RPBE": 7.21, "HSE06": 9.87}, {"member": "Sb", "note": "HSE06's estimate is rough, since on its coarser k-mesh the same estimate of r²SCAN's own stress is 8% off.", "r2SCAN": 12.2, "PBEsol": 11.9, "RPBE": 8.88, "HSE06": 12.2}, {"member": "Te", "r2SCAN": 10.2, "PBEsol": 10.3, "RPBE": 7.51, "HSE06": 10.2}, {"member": "Bi", "note": "HSE06's estimate is rough, since on its coarser k-mesh the same estimate of r²SCAN's own stress is 10% off.", "r2SCAN": 11.4, "PBEsol": 11.2, "RPBE": 8.25, "HSE06": 11.8}], "agreement": {"margin": 0.2, "all methods": {"on_each_member's_sign": {"agree": 10, "disagree": 0}, "on_each_pair's_order": {"agree": 37, "disagree": 0, "too_close_to_tell": 8}}, "PBEsol against r2SCAN": {"on_each_member's_sign": {"agree": 10, "disagree": 0}, "on_each_pair's_order": {"agree": 39, "disagree": 0, "too_close_to_tell": 6}, "mean_difference": -0.191, "mean_absolute_difference_as_percent_of_the_mean_size": 2.0, "mean_absolute_difference_in_changes_between_members_as_percent_of_their_mean_size": 9.7}, "RPBE against r2SCAN": {"on_each_member's_sign": {"agree": 10, "disagree": 0}, "on_each_pair's_order": {"agree": 38, "disagree": 0, "too_close_to_tell": 7}, "mean_difference": -3.21, "mean_absolute_difference_as_percent_of_the_mean_size": 28.3, "mean_absolute_difference_in_changes_between_members_as_percent_of_their_mean_size": 20.7}, "HSE06 against r2SCAN": {"on_each_member's_sign": {"agree": 10, "disagree": 0}, "on_each_pair's_order": {"agree": 39, "disagree": 0, "too_close_to_tell": 6}, "mean_difference": -0.105, "mean_absolute_difference_as_percent_of_the_mean_size": 1.8, "mean_absolute_difference_in_changes_between_members_as_percent_of_their_mean_size": 17.0}}}, {"quantity": "the peak stress's change from the pure host's, in per cent", "methods_and_checks": ["The ideal strength is the first peak of the true stress against the engineering strain, along a path that keeps the cell's periodicity and the symmetry that the load leaves. It is an upper bound for a crystal with no defects, and real ones usually fail far below it. But where a guest's first peak comes at under 65% of the strain of the pure host's, its path is followed on, and a clearly higher peak is given in its place, unless the cell keeps a strain of over 5% along the load, or a change in energy of over 0.2 eV, once it's unloaded from there. Each functional followed its own path in VASP 6.6.1 (a patched build), but any value of HSE06's is an estimate from a single point. Earlier instabilities were tested only in the pure host. Values of this sort haven't been checked against measurements."], "members": [{"member": "C", "note": "HSE06's estimate is rough, since on its coarser k-mesh the same estimate of r²SCAN's own stress is 14% off.", "r2SCAN": -8.4, "PBEsol": -8.8, "RPBE": -9.3}, {"member": "N", "note": "In r²SCAN the peak is a later one. The stress has a first peak of 7.51 GPa at a strain of 6.2%, where the guest probably rearranges, and then climbs higher. In PBEsol the peak is a later one. The stress has a first peak of 8.42 GPa at a strain of 7.8%, where the guest probably rearranges, and then climbs higher. In RPBE the peak is a later one. The stress has a first peak of 4.81 GPa at a strain of 5.0%, where the guest probably rearranges, and then climbs higher. HSE06's estimate is rough, since on its coarser k-mesh the same estimate of r²SCAN's own stress is 10% off. In r²SCAN the structure changes abruptly, or the stress dips, just past 6.2% strain and 7.51 GPa, so its highest stress may be another form's. In PBEsol the structure changes abruptly, or the stress dips, just past 7.8% strain and 8.42 GPa, so its highest stress may be another form's. In RPBE the structure changes abruptly, or the stress dips, just past 5.0% strain and 4.81 GPa, so its highest stress may be another form's.", "r2SCAN": -18.8, "PBEsol": -19.4, "RPBE": -23.4}, {"member": "O", "note": "HSE06's estimate is rough, since on its coarser k-mesh the same estimate of r²SCAN's own stress is 8% off. The guest's cell distorts with no load, and only one of that distortion's orientations to the load was followed.", "r2SCAN": -22.2, "PBEsol": -22.7, "RPBE": -26.9}, {"member": "Si", "note": "HSE06's estimate is rough, since on its coarser k-mesh the same estimate of r²SCAN's own stress is 10% off.", "r2SCAN": 3.6, "PBEsol": 3.6, "RPBE": 4.6}, {"member": "P", "note": "HSE06's estimate is rough, since on its coarser k-mesh the same estimate of r²SCAN's own stress is 8% off.", "r2SCAN": 1.9, "PBEsol": 2.1, "RPBE": 2.6}, {"member": "S", "note": "HSE06's estimate is rough, since on its coarser k-mesh the same estimate of r²SCAN's own stress is 22% off.", "r2SCAN": -28.2, "PBEsol": -26.1, "RPBE": -32.0}, {"member": "Se", "note": "HSE06's estimate is rough, since on its coarser k-mesh the same estimate of r²SCAN's own stress is 10% off.", "r2SCAN": -23.4, "PBEsol": -21.8, "RPBE": -24.6}, {"member": "Sb", "note": "HSE06's estimate is rough, since on its coarser k-mesh the same estimate of r²SCAN's own stress is 8% off.", "r2SCAN": -6.9, "PBEsol": -7.1, "RPBE": -7.2}, {"member": "Te", "r2SCAN": -22.6, "PBEsol": -19.7, "RPBE": -21.5}, {"member": "Bi", "note": "HSE06's estimate is rough, since on its coarser k-mesh the same estimate of r²SCAN's own stress is 10% off.", "r2SCAN": -13.0, "PBEsol": -13.1, "RPBE": -13.7}], "agreement": {"margin": 2.0, "all methods": {"on_each_member's_sign": {"agree": 9, "disagree": 0, "too_close_to_tell": 1}, "on_each_pair's_order": {"agree": 38, "disagree": 0, "too_close_to_tell": 7}}, "PBEsol against r2SCAN": {"on_each_member's_sign": {"agree": 9, "disagree": 0, "too_close_to_tell": 1}, "on_each_pair's_order": {"agree": 39, "disagree": 0, "too_close_to_tell": 6}, "mean_difference": 0.5, "mean_absolute_difference_as_percent_of_the_mean_size": 5.8, "mean_absolute_difference_in_changes_between_members_as_percent_of_their_mean_size": 10.4}, "RPBE against r2SCAN": {"on_each_member's_sign": {"agree": 9, "disagree": 0, "too_close_to_tell": 1}, "on_each_pair's_order": {"agree": 38, "disagree": 0, "too_close_to_tell": 7}, "mean_difference": -1.34, "mean_absolute_difference_as_percent_of_the_mean_size": 12.8, "mean_absolute_difference_in_changes_between_members_as_percent_of_their_mean_size": 19.8}}}]}